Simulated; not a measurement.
{"formula": "Y8Si5As", "space_group": "I-4", "property": "orbital make-up of the electronic states", "method": {"name": "r²SCAN, with Löwdin's projections of the states", "program": "our DFT code", "known_error": "In our tests on 61 crystals, our DFT code and VASP agreed within 0.05 eV on a centre and 1 point on a share nine times in ten, but another choice of orbitals often changes a share by 10 to 60% of itself, and typically moves a centre by 0.1 eV, or by 0.3 for an early metal's d and 0.7 for a metal's p."}, "notes": ["Our DFT code projects the states on free atoms' orbitals, made orthogonal by Löwdin's method, and our own script averages over energy, so counts and shares are approximate.", "A shell's centre is the mean energy of the middle 80% of its filled states, over all its element's atoms, and its marks are the means around their 10% and 90% points. Its count includes its share of the bonds, so a formally empty shell has one too.", "Energies are from the Fermi level, and states are counted down to −17 eV. A shell may have gaps between its marks, so its centre is a mean and needn't be a level. Weight in a distant band can pull a mark far out, and the centre too.", "Densities of states are of both spins, and are converged to about 5%, except beside narrow peaks and in dips. Those at the Fermi level are averaged over about 0.1 eV, so beside a steep edge they take in its tail.", "The rest of the states lies in shells that aren't named, such as most elements' outer s, or in no orbital, as between the atoms. Most metals' empty p shells aren't projected on, so their neighbours' counts and shares take in part of that weight.", "The d shell of Y is wide enough to take in part of the neighbours' states, so its weight in the filled states and at the Fermi level can be too high."], "values": {"filled_shells": {"Y 4d": {"electrons_per_atom": 2.0, "centre_eV": -2.49, "lower_mark_eV": null, "upper_mark_eV": -0.8}, "Si 3p": {"electrons_per_atom": 3.2, "centre_eV": -2.13, "lower_mark_eV": -3.6, "upper_mark_eV": -1.1}, "As 4s": {"electrons_per_atom": 1.5, "centre_eV": -11.34, "lower_mark_eV": -11.4, "upper_mark_eV": -10.4}, "As 4p": {"electrons_per_atom": 3.9, "centre_eV": -3.33, "lower_mark_eV": -4.2, "upper_mark_eV": -1.9}}, "states_at_the_fermi_level_per_eV_per_atom": 0.76, "mean_states_per_eV_per_atom_in_ranges_from_the_fermi_level": {"−1.5 to 0 eV": 0.43, "−0.3 to 0 eV": 0.25, "0 to 0.3 eV": 1.0, "0 to 1.5 eV": 0.63}, "shares_at_the_fermi_level_percent": {"Y 4d": 88, "Si 3p": 4, "As 4p": 1, "the rest": 7}, "states_at_the_fermi_level_per_eV_per_atom_of_its_element": {"Y 4d": 1.18, "Si 3p": 0.093, "As 4s": 0.01, "As 4p": 0.067}}, "structure": {"cell": {"a": 8.775, "c": 8.782}, "sites": [["Y", "8g", 0.0664, 0.1828, 0.3089], ["Y", "8g", 0.0669, 0.3151, 0.9387], ["Si", "2a", 0, 0, 0], ["Si", "8g", 0.1256, 0.2497, 0.624], ["As", "2c", 0, 0.5, 0.25]], "relaxed_in": "r²SCAN", "starting_structure": "a guess, made by putting other elements into a known structure and scaling its cell"}, "ground_state": {"method": "r²SCAN", "program": "our DFT code", "energy_above_hull_meV_per_atom": 27, "magnetic_order": "none"}, "notes_on_the_results": {"notes": ["Part of Y 4d lies far down, among the s bands, which pull its lower mark down to −6.6 eV, so that isn't given as a value.", "Within 1.5 eV of the Fermi level the density of states, per eV and atom and averaged over about 0.1 eV, is highest (1.06) at +0.10 eV. It stays above half of that from −0.08 to +0.83 eV. Within 1.5 eV of the Fermi level it is lowest (0.020) at −0.30 eV."]}, "run_times": {"this_property": ["Our DFT code, r²SCAN single point with density of states (14 atoms, 6×6×6 k-mesh, 11×11×11 k-mesh for the density of states): 65 s on 16 vCPUs (AMD EPYC)."]}}